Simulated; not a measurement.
{"series": "Thermal ALD from Ru(EtCp)2 and Al(C2H5)3", "what_changes": "the film or its face", "about": "These values are gathered from the members' own records, and the series may have further members that aren't given here. A pair of members is compared in the methods that have both. The methods disagree on it if two put it in opposite orders, each by more than any stated margin, and it's otherwise too close to tell if one is within that margin. Signs are counted likewise. A percentage is null where the mean size is within the margin. Agreement between methods doesn't show that they're right.", "quantities": [{"quantity": "the width of the film's window of self-limited growth up to 400 °C, in K (25 for each temperature in it)", "methods_and_checks": ["Our own mean-field simulations of thermal ALD on one face of the film, every 25 °C from 50 to 650 °C, with rate constants from plane-wave DFT: rev-vdW-DF2's structures and vibrations, and each functional's single points. Doses are 10 Pa of the precursor for 2 s and 100 Pa of each co-reactant for 10 s. optB88-vdW is close kin to rev-vdW-DF2, and RPBE has no dispersion, which can give a molecule a false barrier to landing. The model has only the film's own surface and buries free carbon only where a quantity says so, so it can miss the decomposition that ends a real window. It assumes that by-products never return, so that an uphill cycle can run, that a dose of Si or B limits itself, and that just one layer of a compound film can react in a cycle, and mixes freely. It also assumes that H and a co-reactant's own species don't crowd the precursor's, though in DFT's layers they do. Many windows rest on that, so a note gives rev-vdW-DF2's value with shared crowding where it differs. Each cycle has its own list of steps, whose choice can change a carbon-bearing precursor's growth hundreds of times, and decide whether there is any. A full layer can jam, since a step's products need their whole size in it, which can give a false lack of growth. Growth can be very sensitive to those sizes: making one residue 7% smaller cut one cycle's a hundredfold, and giving fragments that differ only in H their own sizes, in place of one, moved some onsets by over 200 K, in several functionals alike. Growth counts as the film's where it's near its composition, the precursor doesn't go on depositing with its residues, and no one foreign solid stays favoured, with over one atom a nm² of its foreign elements on the face, through all the doses (in unlimited growth, the precursor's) of the last cycle, or of most of the last ones where they swing. One usually is after some dose, so a real film may be impure. Growth doesn't count as self-limited where a longer dose of the precursor, or of a co-reactant with Al or Zn, was found to raise the deposit steeply, to several layers. All four functionals put every checked deposition from a halide, a carbonyl or RuO4 too far uphill, by about half of its enthalpy's mean size, so a lack of growth, or etching, may be false even where they agree. This model missed our pass mark against published processes (70% of each outcome right, and temperatures within 50 K, better than guessing their median and 75% in order). So did an earlier version, whose cases guided its changes. It ran at its own doses, on flat faces, and is fitted to no case, but wasn't built blind to any. Growth counted, self-limited or not, at any temperature that the paper tried, unless one foreign solid stayed favoured. The figures are rev-vdW-DF2's. Its new cases are too few for a pass. Of 6 processes that grew the metal, it grew it in 3, but all of those are just old cases with one more dose. In 6 that grew an oxide or a nitride, it grew no metal, but nothing else either. For 7 precursors, its temperatures of decomposition were a mean 219 K from the published ones (42% of the absolute temperature; +162 K with its sign), or 120 K (23%; +40 K) if their carbon can become graphite, against 85 K for guessing their median. Many of the published ones are only upper bounds, and one is disputed. On the old cases, which are no test of the changes, it grew the metal in 19 of the 24 that did (RPBE in 4, and rev-vdW-DF2 in 2 if every adsorbate crowds every other), and wrongly in 3 of the 11 that didn't. It was off by 78 K (16%; +58 K) in 18 lowest reported temperatures of growth, against 47 K for guessing, and by 267 K (50%; +255 K) in 8 of decomposition, or 126 K (24%; +37 K) with graphite, against 86 K. Temperatures outside 50 to 650 °C count as those ends, and without graphite 9 of the 15 precursors didn't decompose below 650 °C. Most of the processes that grew the metal burn the ligands of Ru, Rh or Ir, and none confirms the model's growth from a chloride, or of a silicide or an aluminide. The model also missed our pass mark on published processes for Co, Cu, Ni, Pt, W and four nitrides, with no silicide or aluminide among them. They were listed beforehand, but the model was then changed after runs on closely related cycles, and a few weren't calculated. In rev-vdW-DF2 it grew the metal in 13 of 15 that did (7 if every adsorbate crowds every other, and 4 in RPBE), though two of those were only a Cu precursor's own decomposition. The count stayed at 13 until more of nitrogen's steps were added, which made it 14, but that came after these results had been seen, so the gain is no test. It grew the metal in just 2 of 12 more that had been set aside as poorer tests. It grew a conducting nitride in 2 of 10 that did, and only from 450 °C. Of 28 that gave an oxide, another nitride or nothing, it wrongly grew the conductor in 11 (4 with that crowding), and nothing in 14. With O₂ or O₃ as the only co-reactant, all 12 processes of Co, Cu, Ni and W really gave oxides, but it gave the metal in 7. It was off by a mean 122 K (23% of the absolute temperature; +89 K with its sign) in 11 lowest reported temperatures of growth, most of all on the nitrides, against 79 K for guessing their median. In 11 temperatures of decomposition, many only bounds and none on Cu or Ni, it was off by 264 K (51%; +264 K), or 135 K (26%; +84 K) with graphite, against 66 K. Those figures count as 650 °C the 2 that didn't grow below that, and the 7 that didn't decompose (1 with graphite)."], "members": [{"member": "RuAl(100)", "note": "Its outcome depends on steps whose tops weren't found. The precursor's carbon has no sink in the model's main runs, so any that stays shuts the face, and limits the growth by assumption. A lack of deposition by the precursor alone, or a window's upper end, is therefore no sign that it's stable. In the other limit, if its carbon can also become graphite with no barrier, which may be too easy, the precursor alone still stops up to 650 °C in rev-vdW-DF2. Other residues, or fragments that don't reach bare C, can still shut the face, so that is no sign of stability either.", "rev-vdW-DF2": 0.0, "r²SCAN+rVV10": 0.0, "optB88-vdW": 0.0, "RPBE": 0.0}, {"member": "RuAl(110)", "note": "The precursor's carbon has no sink in the model's main runs, so any that stays shuts the face, and limits the growth by assumption. A lack of deposition by the precursor alone, or a window's upper end, is therefore no sign that it's stable. In the other limit, if its carbon can also become graphite with no barrier, which may be too easy, the precursor alone first goes on depositing at 225 °C in rev-vdW-DF2. Only bare C atoms and chains become graphite, so any other fragments can jam the face, and delay that by over 100 K.", "rev-vdW-DF2": 0.0, "r²SCAN+rVV10": 0.0, "optB88-vdW": 0.0, "RPBE": 0.0}], "agreement": {"margin": 25.0, "all methods but RPBE": {"on_each_member's_sign": {"agree": 0, "disagree": 0, "too_close_to_tell": 2}, "on_each_pair's_order": {"agree": 0, "disagree": 0, "too_close_to_tell": 1}}, "all methods": {"on_each_member's_sign": {"agree": 0, "disagree": 0, "too_close_to_tell": 2}, "on_each_pair's_order": {"agree": 0, "disagree": 0, "too_close_to_tell": 1}}, "r²SCAN+rVV10 against rev-vdW-DF2": {"on_each_member's_sign": {"agree": 0, "disagree": 0, "too_close_to_tell": 2}, "on_each_pair's_order": {"agree": 0, "disagree": 0, "too_close_to_tell": 1}, "mean_difference": 0.0, "mean_absolute_difference_as_percent_of_the_mean_size": null, "mean_absolute_difference_in_changes_between_members_as_percent_of_their_mean_size": null}, "optB88-vdW against rev-vdW-DF2": {"on_each_member's_sign": {"agree": 0, "disagree": 0, "too_close_to_tell": 2}, "on_each_pair's_order": {"agree": 0, "disagree": 0, "too_close_to_tell": 1}, "mean_difference": 0.0, "mean_absolute_difference_as_percent_of_the_mean_size": null, "mean_absolute_difference_in_changes_between_members_as_percent_of_their_mean_size": null}, "RPBE against rev-vdW-DF2": {"on_each_member's_sign": {"agree": 0, "disagree": 0, "too_close_to_tell": 2}, "on_each_pair's_order": {"agree": 0, "disagree": 0, "too_close_to_tell": 1}, "mean_difference": 0.0, "mean_absolute_difference_as_percent_of_the_mean_size": null, "mean_absolute_difference_in_changes_between_members_as_percent_of_their_mean_size": null}}}]}